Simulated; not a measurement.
{"formula": "Pd7ZnSb2", "space_group": "I4/mmm", "property": "Bader charges", "method": {"name": "r²SCAN, with Bader's analysis of the density", "program": "our DFT code", "known_error": "In our tests on over 100 crystals, our DFT code's and VASP's mean charges of an element differed by 0.01 e in the median, and by about 0.3 e at most, in perchlorates, where our DFT code's match a calculation with all the electrons."}, "notes": ["A Bader charge is not an oxidation state: in a salt it's usually smaller, and in an alloy it also counts how the atoms share the space.", "Our own script averages the atoms' charges, and gives any maximum of the density on a bond between two like atoms of a non-metal or metalloid to those atoms.", "Electrons between the atoms, as in an electride, count as an atom's unless the density has a maximum there.", "The values leave out spin–orbit coupling."], "values": {"mean_charges_e": {"Pd": -0.25, "Zn": 0.56, "Sb": 0.61}, "mean_basin_volumes_Å3": {"Pd": 17.7, "Zn": 11.6, "Sb": 18.9}}, "structure": {"cell": {"a": 4.008, "c": 21.566}, "sites": [["Pd", "2a", 0, 0, 0], ["Pd", "4d", 0, 0.5, 0.25], ["Pd", "8g", 0, 0.5, 0.0865], ["Zn", "2b", 0, 0, 0.5], ["Sb", "4e", 0, 0, 0.1662]], "relaxed_in": "r²SCAN", "starting_structure": "a guess, made by putting other elements into a known structure and scaling its cell"}, "ground_state": {"method": "r²SCAN", "program": "our DFT code", "energy_above_hull_meV_per_atom": 70, "magnetic_order": "none"}, "run_times": {"this_property": ["Our DFT code, r²SCAN single point with Bader charges (10 atoms, 576 k-points): 30 s on 4 vCPUs (Intel Xeon)."]}}